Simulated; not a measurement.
{"formula": "BaSi2As2", "space_group": "P4_2mc", "property": "phonon spectrum", "method": {"name": "harmonic phonons by finite displacements in r²SCAN+rVV10", "program": "The DFT code for the forces and phonopy 4.13 for the interpolation, with our own scripts for the force constants and sums", "known_error": "In our tests of r²SCAN on insulators without moments, the highest optical frequency at Γ, without any longitudinal shift, was typically 1.3% from the measured one (91 crystals) and the entropy at 298 K 1.2% (62), with nine in ten within about 6 and 4%, but one soft polar mode was 30% too low."}, "notes": ["The force constants are from frozen waves at 6 distinct wavevectors, on a superlattice that is at least 15 Å across.", "The LO–TO splitting is from Born charges and ε∞ found by perturbation theory with r²SCAN.", "The sums over the modes are given whether or not the crystal survives to each temperature, and leave out anharmonicity and thermal expansion.", "An instability between the calculated wavevectors could be missed, as could a weak one to a uniform strain.", "The Debye temperature is that of a Debye spectrum with the same mean frequency, and can lie far from the usual one, which rests on the sound waves.", "The dispersion's lines are in the reciprocal axes of the conventional cell, and run from Γ up to the wave that doubles the primitive cell. A point with * is interpolated, which is least sure for the lowest branches, and can make a real mode imaginary. At ζ = 0 the longitudinal modes have their shift for that direction."], "caution": "The crystal's structure or ground state is in some doubt; see the notes after the results.", "values": {"has_imaginary_modes": false, "highest_frequency_cm-1": 458, "optical_frequencies_at_gamma_cm-1": [54, 54, 63, 63, 64, 78, 78, 79, 89, 90, 92, 99, 99, 100, 100, 100, 109, 109, 110, 122, 129, 129, 138, 139, 139, 139, 140, 143, 164, 167, 167, 183, 184, 190, 190, 252, 267, 288, 288, 306, 306, 349, 352, 367, 368, 373, 373, 374, 378, 380, 380, 401, 410, 445, 448, 448, 458], "frequencies_at_zone_boundary_cm-1": {"X": [47, 48, 53, 54, 55, 56, 67, 67, 75, 82, 84, 85, 86, 91, 92, 95, 104, 105, 115, 117, 120, 124, 124, 125, 132, 133, 137, 138, 141, 144, 147, 150, 162, 164, 173, 183, 186, 211, 238, 254, 286, 299, 302, 306, 346, 361, 362, 368, 372, 378, 379, 383, 389, 393, 395, 408, 440, 443, 447, 452], "Z": [48, 48, 52, 52, 55, 55, 70, 70, 70, 70, 81, 81, 92, 92, 97, 97, 99, 99, 112, 112, 113, 113, 115, 115, 133, 133, 139, 139, 140, 140, 156, 156, 169, 169, 185, 185, 190, 190, 265, 265, 288, 288, 306, 306, 350, 350, 370, 370, 372, 372, 374, 374, 384, 384, 406, 406, 447, 447, 452, 452], "M": [51, 51, 54, 58, 58, 62, 63, 73, 82, 83, 84, 84, 93, 98, 108, 108, 109, 111, 111, 113, 121, 121, 126, 130, 130, 131, 134, 134, 138, 138, 145, 155, 155, 160, 172, 174, 195, 213, 236, 236, 295, 297, 298, 298, 359, 362, 362, 365, 370, 375, 382, 382, 396, 396, 396, 399, 440, 440, 441, 446], "R": [52, 52, 53, 54, 55, 55, 63, 71, 77, 80, 80, 86, 92, 92, 98, 100, 104, 104, 112, 114, 118, 119, 125, 126, 127, 131, 135, 137, 144, 145, 149, 152, 164, 165, 172, 180, 187, 209, 237, 256, 285, 300, 304, 306, 346, 362, 365, 367, 372, 372, 377, 380, 393, 395, 397, 408, 441, 446, 446, 449], "A": [55, 55, 61, 61, 64, 64, 70, 70, 78, 78, 81, 81, 95, 95, 105, 105, 109, 109, 112, 112, 123, 123, 124, 124, 132, 132, 139, 139, 141, 141, 153, 153, 159, 159, 169, 169, 203, 203, 234, 234, 297, 297, 298, 298, 362, 362, 363, 363, 372, 372, 381, 381, 397, 397, 400, 400, 440, 440, 443, 443]}, "dispersion_cm-1": {"(ζ, 0, 0)": {"ζ = 0": [0, 0, 0, 54, 54, 63, 63, 64, 79, 79, 83, 89, 90, 92, 99, 100, 100, 100, 106, 109, 110, 113, 122, 129, 130, 138, 139, 139, 140, 140, 143, 164, 167, 167, 183, 184, 190, 196, 252, 267, 288, 289, 306, 306, 349, 352, 367, 368, 373, 374, 374, 378, 380, 388, 401, 410, 445, 448, 448, 458], "ζ = 1/4*": [27, 31, 52, 53, 55, 60, 65, 66, 72, 75, 84, 88, 91, 91, 93, 95, 101, 105, 110, 112, 116, 118, 126, 128, 130, 136, 138, 139, 141, 143, 145, 154, 165, 165, 180, 183, 188, 204, 245, 259, 287, 297, 303, 306, 348, 357, 364, 368, 372, 375, 379, 381, 384, 389, 400, 409, 443, 445, 447, 455], "ζ = 1/2": [47, 48, 53, 54, 55, 56, 67, 67, 75, 82, 84, 85, 86, 91, 92, 95, 104, 105, 115, 117, 120, 124, 124, 125, 132, 133, 137, 138, 141, 144, 147, 150, 162, 164, 173, 183, 186, 211, 238, 254, 286, 299, 302, 306, 346, 361, 362, 368, 372, 378, 379, 383, 389, 393, 395, 408, 440, 443, 447, 452]}, "(ζ, ζ, 0)": {"ζ = 0": [0, 0, 0, 54, 54, 63, 63, 64, 79, 79, 83, 89, 90, 92, 99, 100, 100, 100, 106, 109, 110, 113, 122, 129, 130, 138, 139, 139, 140, 140, 143, 164, 167, 167, 183, 184, 190, 196, 252, 267, 288, 289, 306, 306, 349, 352, 367, 368, 373, 374, 374, 378, 380, 388, 401, 410, 445, 448, 448, 458], "ζ = 1/4*": [41, 42, 53, 54, 61, 62, 65, 68, 69, 81, 82, 86, 89, 96, 96, 97, 101, 106, 107, 115, 119, 122, 126, 127, 132, 135, 137, 139, 142, 143, 146, 150, 161, 163, 177, 180, 194, 204, 243, 249, 295, 295, 302, 302, 351, 358, 363, 367, 370, 377, 382, 382, 385, 389, 400, 407, 442, 444, 444, 452], "ζ = 1/2": [51, 51, 54, 58, 58, 62, 63, 73, 82, 83, 84, 84, 93, 98, 108, 108, 109, 111, 111, 113, 121, 121, 126, 130, 130, 131, 134, 134, 138, 138, 145, 155, 155, 160, 172, 174, 195, 213, 236, 236, 295, 297, 298, 298, 359, 362, 362, 365, 370, 375, 382, 382, 396, 396, 396, 399, 440, 440, 441, 446]}, "(0, 0, ζ)": {"ζ = 0": [0, 0, 0, 54, 54, 63, 63, 64, 79, 79, 79, 89, 90, 99, 99, 100, 100, 100, 100, 109, 109, 110, 122, 129, 129, 138, 139, 139, 139, 140, 155, 164, 167, 167, 183, 184, 190, 190, 252, 275, 288, 288, 306, 306, 349, 354, 367, 368, 373, 373, 374, 378, 380, 380, 401, 410, 446, 448, 448, 458], "ζ = 1/4*": [29, 29, 45, 54, 54, 60, 60, 68, 76, 76, 77, 88, 93, 93, 93, 101, 102, 102, 103, 109, 109, 110, 119, 131, 131, 133, 138, 139, 139, 139, 155, 160, 168, 168, 184, 185, 190, 190, 256, 272, 288, 288, 306, 306, 349, 352, 369, 370, 371, 371, 373, 377, 382, 382, 403, 409, 448, 448, 448, 456], "ζ = 1/2": [48, 48, 52, 52, 55, 55, 70, 70, 70, 70, 81, 81, 92, 92, 97, 97, 99, 99, 112, 112, 113, 113, 115, 115, 133, 133, 139, 139, 140, 140, 156, 156, 169, 169, 185, 185, 190, 190, 265, 265, 288, 288, 306, 306, 350, 350, 370, 370, 372, 372, 374, 374, 384, 384, 406, 406, 447, 447, 452, 452]}}, "density_of_states": {"bin_width_cm-1": 25, "percent_of_modes": [0, 2, 12, 12, 12, 14, 6, 4, 1, 2, 1, 4, 3, 1, 8, 8, 3, 6, 1]}, "mean_frequency_cm-1": 205, "mean_frequency_by_element_cm-1": {"Ba": 78, "Si": 316, "As": 156}, "debye_temperature_of_the_mean_frequency_K": 392, "widest_gap_cm-1": 40, "branch_groups": [{"branches": 38, "range_cm-1": [0, 213], "kinetic_energy_percent": {"As": 54, "Ba": 32, "Si": 15}}, {"branches": 2, "range_cm-1": [234, 275], "kinetic_energy_percent": {"Si": 65, "As": 34}}, {"branches": 4, "range_cm-1": [285, 306], "kinetic_energy_percent": {"Si": 72, "As": 28}}, {"branches": 12, "range_cm-1": [346, 410], "kinetic_energy_percent": {"Si": 86, "As": 14}}, {"branches": 4, "range_cm-1": [440, 458], "kinetic_energy_percent": {"Si": 98}}], "zero_point_energy_meV_per_atom": 38.0, "vibrational_free_energy_meV_per_atom": {"50 K": 37, "100 K": 33, "200 K": 15, "298 K": -14, "600 K": -143, "1000 K": -373}, "vibrational_entropy_J_per_K_mol_atoms": {"50 K": 4.1, "100 K": 11.6, "200 K": 23.6, "298 K": 32.2, "600 K": 48.6, "1000 K": 61.1}, "isochoric_heat_capacity_J_per_K_mol_atoms": {"50 K": 7.6, "100 K": 14.1, "200 K": 20.2, "298 K": 22.5, "600 K": 24.3, "1000 K": 24.7}, "isochoric_specific_heat_at_298_K_J_per_g_K": 0.327, "mean_on_site_force_constant_N_per_m": {"Ba": 57, "Si": 186, "As": 138}, "rms_displacement_along_one_axis_at_298_K_Å": {"Ba": 0.109, "Si": 0.085, "As": 0.09}, "rms_displacement_along_one_axis_at_0_K_Å": {"Ba": 0.042, "Si": 0.049, "As": 0.043}, "rms_displacement_by_axis_at_298_K_Å": {"Ba": {"c": 0.104, "perpendicular to c": 0.112}, "Si": {"c": 0.085, "perpendicular to c": 0.086}, "As": {"c": 0.098, "perpendicular to c": 0.086}}}, "structure": {"cell": {"a": 7.672, "c": 8.476}, "sites": [["Ba", "2a", 0, 0, 0], ["Ba", "2c", 0, 0.5, 0.026], ["Si", "4e", 0.163, 0.5, 0.6036], ["Si", "4e", 0.3374, 0.5, 0.3701], ["As", "8f", 0.2339, 0.2526, 0.755]], "relaxed_in": "r²SCAN+rVV10", "starting_structure": "a guess, made by putting other elements into another crystal's structure, and relaxing or resizing it with learned potentials"}, "ground_state": {"method": "r²SCAN+rVV10", "program": "dft", "energy_above_hull_meV_per_atom": 1, "magnetic_order": "none"}, "notes_on_the_results": {"notes": ["The optical frequencies at Γ are without the shift of the longitudinal modes, which takes none above the highest.", "The zone's boundary is listed only where a wave doubles the cell. The softest mode there has 57% of its kinetic energy on Ba, 31% on As and 12% on Si, and moves the atoms mostly perpendicular to c. Ba moves furthest.", "The remaining notes are on the crystal's structure and ground state.", "In r²SCAN+rVV10, a gap as narrow as this crystal's is often half the real one, or less."]}, "run_times": {"this_property": ["r²SCAN+rVV10 single point, 80 runs: from 17 s (20 atoms, 128 k-points) to 2.9 min (40 atoms, 64 k-points) on 16 vCPUs, summing to 80 min.", "r²SCAN DFPT permittivity and Born charges with their ground state (20 atoms, 5×5×5 k-mesh, further k-points of its own for the field's response): 3.7 min on 16 vCPUs (Intel Xeon).", "phonopy, phonon spectrum and thermal properties from given force constants (20 atoms): 4 s on 4 vCPUs (AMD EPYC).", "phonopy, phonon density of states from given force constants (20 atoms): 2 s on 4 vCPUs (AMD EPYC).", "phonopy, phonon dispersion from given force constants (20 atoms): 2 s on 4 vCPUs (AMD EPYC).", "Together these used 22 vCPU-hours."]}}